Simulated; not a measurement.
{"property": "nucleation of a metal on a surface: a small cluster, flat against heaped", "metal": "Bi", "atoms": 2, "substrate": "bare RuAl(110)", "series": ["Bi clusters on bare RuAl(110), by the number of atoms", "Clusters of 2 atoms on bare RuAl(110), by the metal", "Clusters of 2 Bi atoms, by the substrate"], "slab": "The slab was cut from the bulk crystal, with 4 atomic layers. The lowest 2 are held at the bulk's places. Its cell has 64 atoms. In r²SCAN+rVV10 this slab is slightly lower with weak magnetic moments, which may be an artefact of the functional.", "method": "Plane-wave PAW DFT, with a dipole correction, a 3×3 k-mesh and 0.15 eV of Gaussian smearing, from which the energies are extrapolated to none. PBEsol (cutoff 420 eV) chose the structures. r²SCAN+rVV10 (450 eV) and RPBE (420 eV) relaxed those again wherever they give a value, with no wider search. All are on r²SCAN+rVV10's lattice. In the DFT code each final energy had a search for lower electronic states with collinear spins, which doesn't try every magnetic order. There is no spin–orbit, zero-point or thermal term, and no vibrations were calculated. The free atom is in each method's lowest state, which needn't be the real atom's.", "search": "The learned potentials PET-MAD-S v1.6.0 and PET-OMat-S v1.0.0 (with D3) and a third one relaxed 350 random, grown and altered starts, and any that split or came within 4.3 Å of its periodic image was dropped. PBEsol at 420 eV on a 2×2 k-mesh shifted off Γ began to relax 11 of their low structures, and went on with 5, of which 2 had the full settings. A potential also chose some of the relaxations' steps, but every structure here ends on DFT's own forces (at most 0.06 eV/Å, or 0.08 in the other relaxed methods).", "definitions": "A cluster is heaped if an atom sits on top of others, or stands over 1.2 Å above one and clearly further from the slab, so an upright one counts. Any other is called flat, and can be tilted, puckered or even three-dimensional. Either may be a saddle. One under which a bond of the slab has parted counts apart, as reacted. Reactions, alloying and defects weren't searched for. But for their difference, the energies are of the lower of flat and heaped, and a positive binding is a gain.", "known_errors": "This method missed our own marks against measurements. In r²SCAN+rVV10, dimers' binding on metals had a median error of 47% (0.09 eV; always guessing the measured median gives 34%), too strong in 6 of 14, with the right sign in 10 of 11 changes over 0.1 eV. Lone atoms' binding, nearly all on metals, had a median error of 26% (0.53 eV; always guessing the measured median gives 15%), too strong in 21 of 26, with the right sign in 48 of 62 changes over 0.1 eV. Whether the flat cluster of six is the lower gave the observed wetting in 50 of 59 pairs, and wrongly said 'wets' in 9 and 'does not wet' in 0, while guessing that metals alone are wetted gets 50. No nitride, silica or passivated face was among these. A search of twice the effort from another seed, on 25 random pairs of this sort, ended over 0.1 eV lower for 8 of 129 structures and as much higher for 1 (by at most 1.2 eV, or 11% of that one's binding against free atoms). It found 6 forms that the first hadn't, and missed 3. With a denser mesh (and a metal one layer thicker) or a wider sheet, the binding per atom of 12 clusters of four against free atoms moved by at most 0.09 eV (2%). Heaped less flat moved by at most 0.11 eV (10% of its mean size), but for one case whose new search missed the lowest heap, by 2.0 eV.", "doubts": ["Some of these results are doubtful; see the notes after them."], "energies_eV": {"heaped less flat, for the whole cluster (positive if flat is lower)": {"PBEsol": 3.4, "RPBE": 2.78}, "binding per atom, against lone adatoms": {"PBEsol": 0.05, "r²SCAN+rVV10": 0.02, "RPBE": 0.02}, "binding of the last atom, against a lone adatom": {"PBEsol": 0.1, "r²SCAN+rVV10": 0.04, "RPBE": 0.05}, "binding per atom, against free atoms": {"PBEsol": 4.25, "r²SCAN+rVV10": 3.89, "RPBE": 3.25}}, "agreement_on_the_sign": {"heaped less flat, for the whole cluster (positive if flat is lower)": "all 2 methods agree", "binding per atom, against lone adatoms": "too close to tell, as a value is within 0.04 eV of zero"}, "changes_of_form": ["In r²SCAN+rVV10 the heaped cluster became flat."], "structures_in_PBEsol": {"surface_cell_ang": [[11.91, 0.0], [-5.95, 8.42]], "flat": {"shape": "a line", "raised_atoms": 0, "distances_between_neighbours_ang": [3.47], "each_atom's_nearest_in_the_slab_ang": ["Ru 2.69, Ru 2.69, Al 2.87", "Ru 2.69, Ru 2.69, Al 2.87"], "heights_over_the_clean_slab's_highest_atom_but_H_ang": [2.19, 2.19], "largest_move_of_a_slab_atom_but_H_ang": 0.1, "bader_charge_e": 0.11, "atoms'_Hirshfeld_moments_muB": [0.0, 0.0], "moment_of_the_cell_muB": 0.0, "work_function_eV": 4.45, "binding_within_the_cluster_lifted_off_and_frozen_eV": 1.39, "binding_of_that_frozen_cluster_to_the_slab_eV": 7.12, "distance_to_its_periodic_image_ang": 7.7, "atoms_from_its_middle_ang": ["Bi 0.00 -1.74 0.00", "Bi 0.00 1.74 0.00"], "nearest_slab_atoms_ang": ["Ru 1.56 2.12 -2.15", "Ru -1.56 -2.12 -2.15", "Ru 1.57 -2.12 -2.15", "Ru -1.57 2.12 -2.15", "Al 0.00 0.00 -2.29", "Al 0.00 -4.21 -2.18", "Al 0.00 4.21 -2.18"]}, "heaped": {"shape": "a line", "raised_atoms": 1, "distances_between_neighbours_ang": [2.74], "each_atom's_nearest_in_the_slab_ang": ["Ru 5.14", "Ru 2.69, Ru 2.71"], "heights_over_the_clean_slab's_highest_atom_but_H_ang": [5.0, 2.26], "largest_move_of_a_slab_atom_but_H_ang": 0.09, "bader_charge_e": 0.06, "atoms'_Hirshfeld_moments_muB": [0.7, 0.0], "moment_of_the_cell_muB": 0.8, "work_function_eV": 4.42, "binding_within_the_cluster_lifted_off_and_frozen_eV": 3.0, "binding_of_that_frozen_cluster_to_the_slab_eV": 2.11, "distance_to_its_periodic_image_ang": 10.3, "atoms_from_its_middle_ang": ["Bi 0.08 0.02 1.37", "Bi -0.08 -0.02 -1.37"], "nearest_slab_atoms_ang": ["Ru -1.60 -0.02 -3.58", "Ru 1.47 -0.02 -3.58", "Al -0.06 2.10 -3.67", "Al -0.06 -2.14 -3.67"]}}, "lone_adatom": {"binding_against_the_free_atom_eV": {"PBEsol": 4.2, "r²SCAN+rVV10": 3.87, "RPBE": 3.22}, "in_PBEsol": {"each_atom's_nearest_in_the_slab_ang": ["Ru 2.64, Ru 2.64, Al 3.04, Al 3.04"], "heights_over_the_clean_slab's_highest_atom_but_H_ang": [2.16], "largest_move_of_a_slab_atom_but_H_ang": 0.11, "bader_charge_e": 0.13, "atoms'_Hirshfeld_moments_muB": [0.0], "moment_of_the_cell_muB": 0.0, "work_function_eV": 4.48}}, "free_atom's_unpaired_electrons": {"PBEsol": 3.0, "r²SCAN+rVV10": 3.0, "RPBE": 3.0}, "clean_slab_in_PBEsol": {"work_function_eV": 4.78}, "notes_on_the_results": {"doubts": ["The program questioned the state or energy of the lone adatom in r²SCAN+rVV10 (unconfirmed_state) and the clean slab in r²SCAN+rVV10 (lower_energy_magnetic_state).", "The clean slab is magnetic in r²SCAN+rVV10, which may be an artefact, and the energies there include whatever of that magnetism the metal quenches."]}, "run_times": ["relaxations with a learned potential, and not DFT, 5 runs (65 to 66 atoms): 1 to 10 s each on one shared H100.", "search for a cluster's structures on the learned potential PET-MAD-S v1.6.0, 2 runs (65 to 66 atoms): 99 to 253 s each on 8 vCPUs (AMD EPYC).", "search for a cluster's structures on the learned potential PET-OMat-S v1.0.0, 2 runs (65 to 66 atoms): 71 to 160 s each on 8 vCPUs (AMD EPYC, Intel Xeon).", "PBEsol points of a first look at a cluster, in the DFT code, 6 runs (65 to 66 atoms): 9 to 11 s each on one H100.", "PBEsol points of a first look at a cluster (first steps chosen on PET-MAD-S v1.6.0, corrected to them), in the DFT code, 5 runs (65 to 66 atoms): 16 to 18 s each on one H100.", "PBEsol points of a first look at a cluster (first steps chosen on PET-OMat-S v1.0.0, corrected to them), in the DFT code, 5 runs (65 to 66 atoms): 15 to 18 s each on one H100.", "PBEsol points that relax a cluster (first steps chosen on PET-OMat-S v1.0.0, corrected to them), in the DFT code, 2 runs (66 atoms): 22 to 29 s each on one H100.", "PBEsol points that relax a cluster, with the search for lower states (first steps chosen on PET-OMat-S v1.0.0, corrected to them), in the DFT code (66 atoms): 23 s on one H100.", "PBEsol points that relax a cluster, with the search for lower states (first steps chosen on PET-MAD-S v1.6.0, corrected to them), in the DFT code (66 atoms): 51 s on one H100.", "r²SCAN+rVV10 points that relax a cluster, with the search for lower states (first steps chosen on PET-OMat-S v1.0.0, corrected to them), in the DFT code (66 atoms): 46 s on one H100.", "RPBE points that relax a cluster, with the search for lower states (first steps chosen on PET-OMat-S v1.0.0, corrected to them), in the DFT code (66 atoms): 24 s on one H100.", "PBEsol single points of a cluster lifted off its slab, with the search for lower states, in the DFT code, 2 runs (2 atoms): 8 to 9 s each on one H100.", "r²SCAN+rVV10 points that relax a cluster, with the search for lower states (first steps chosen on PET-MAD-S v1.6.0, corrected to them), in the DFT code (66 atoms): 109 s on one H100.", "RPBE points that relax a cluster, with the search for lower states (first steps chosen on PET-MAD-S v1.6.0, corrected to them), in the DFT code (66 atoms): 25 s on one H100.", "r²SCAN+rVV10 relaxation of a clean slab (64 atoms): 774 s on 16 vCPUs (AMD EPYC).", "PBEsol relaxation of a clean slab, 2 runs (64 atoms): 38 to 125 s each on 16 vCPUs (AMD EPYC).", "test of whether clusters break a slab's bonds, on the learned potential PET-MAD-S v1.6.0 (68 atoms): 99 s on 4 vCPUs (AMD EPYC).", "test of whether clusters break a slab's bonds, on the learned potential PET-OMat-S v1.0.0 (68 atoms): 73 s on 4 vCPUs (AMD EPYC).", "drawing of a cluster's random starts, 8 runs (65 to 68 atoms): 2 to 3 s each on 4 vCPUs (AMD EPYC, Intel Xeon).", "PBEsol points that relax a cluster, with the search for lower states, in the DFT code (65 atoms): 18 s on one H100.", "r²SCAN+rVV10 points that relax a cluster, with the search for lower states, in the DFT code (65 atoms): 50 s on one H100.", "RPBE relaxation of a clean slab, 2 runs (64 atoms): 53 to 185 s each on 16 vCPUs (AMD EPYC, Intel Xeon).", "RPBE points that relax a cluster, with the search for lower states, in the DFT code (65 atoms): 18 s on one H100.", "PBEsol single point of a clean slab, with the search for lower states, in the DFT code (64 atoms): 132 s on 16 vCPUs (AMD EPYC).", "PBEsol states of a free atom in the DFT code (1 atoms): 13 s on 8 vCPUs (AMD EPYC).", "r²SCAN+rVV10 single point of a clean slab, with the search for lower states, in the DFT code (64 atoms): 672 s on 16 vCPUs (Intel Xeon).", "r²SCAN+rVV10 states of a free atom in the DFT code (1 atoms): 44 s on 8 vCPUs (AMD EPYC).", "RPBE single point of a clean slab, with the search for lower states, in the DFT code (64 atoms): 166 s on 16 vCPUs (Intel Xeon).", "RPBE states of a free atom in the DFT code (1 atoms): 14 s on 8 vCPUs (AMD EPYC)."]}